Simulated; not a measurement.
{"material": "P4/nmm WO₃(001) on R-3m NaN₃(01-12)", "family": "junctions of semiconductors and insulators", "design": {"substrate": "NaN3", "film": "WO3", "fit": 1}, "method": "One abrupt interface between two stoichiometric slabs in vacuum, at 0 K, with the film strained to the substrate. Indices are on the axes of each space group's standard setting. Each crystal was relaxed beforehand in r²SCAN+rVV10 in VASP. The learned potential PET-MAD ranked its faces and endings, and with D3 chose the arrangement, and but for magnetic metals and some other magnets set the film's thinning and inner displacements and each slab's far face, which DFT holds as they are. r²SCAN+rVV10 in our DFT code (PAW, 480 eV, dipole correction) relaxed up to 6 Å on each side of the interface, and the same atoms of each slab alone, for up to three pairs of endings. The values are those of the pair with the highest work of separation less the cost of its two cuts, which is the potential's less what the bare slabs gain in DFT. Band edges are those of the unstrained bulk crystals in HSE06, plus any spin–orbit shift from r²SCAN in VASP, lined up by the atoms' potentials in each slab's middle, and followed to the interface along any field there.", "check_against_measurements": {"summary": "The valence offsets were compared with published measurements on 103 pairs, whatever face was measured, and the conduction offsets on 40, many of them derived from measured gaps. They were 0.91 and 0.93 eV off (root mean square). Half of the valence offsets were within 0.38 eV, but 19 missed by over 1 eV, and the worst by 3.9 eV. Sorted afterwards, those with a face that is said to be made neutral by a partly filled plane, or with a warning of a field, did no better than predicting no change, and those with a gap of over 6 eV were about 1.2 eV off. The work and the dipole are unchecked. About a fifth of the library was added after this comparison: most of its magnets, ordered alloys and semimetals, every crystal of over 24 atoms, and those with Pr, Nd or a noble gas.", "properties": {"valence offset": {"bar": "missed, with a mean error in a change of 0.92 eV, against a bar of 0.35 and 1.76 for predicting no change", "least_change_taken_as_resolved": "0.95 eV"}, "conduction offset": {"bar": "missed, with a mean error in a change of 0.70 eV, against a bar of 0.35 and 1.42 for predicting no change", "least_change_taken_as_resolved": "0.95 eV"}}}, "known_limit": "Our DFT code often warns that a k-mesh, which is shifted off Γ, lacks the crystal's symmetry. For 107 bulk crystals with that warning, the HSE06 gaps were within 0.1 eV of VASP's. Its effect on the slabs is untested.", "warnings": ["Nothing tests how far the two crystals would react in time, or whether this interface could be grown. Other faces, endings or oxygen contents can give very different values."], "caution": "Some of these results are doubtful; see the notes after them.", "substrate": {"formula": "NaN3", "space_group": "R-3m", "lattice_lengths_A": [3.551, 3.551, 15.253], "face": "(01-12)", "cells_in_the_ending": 1, "outer_planes_before_relaxing": "N, NaN at 0.4 Å, N at 0.9 Å, N at 2.9 Å", "on_the_relaxed_bare_face": "each element's outermost atom lies at a depth of 0.0 Å for N and 0.3 Å for Na", "hse06_gap_eV": 5.24, "r2scan_rvv10_gap_without_spin_orbit_coupling_eV": 4.34, "spin_orbit_coupling_included": false, "bare_ionisation_energy_eV": 5.93, "bare_electron_affinity_eV": 0.69}, "film": {"formula": "WO3", "space_group": "P4/nmm", "lattice_lengths_A": [5.302, 5.302, 3.92], "face": "(001)", "cells_in_the_ending": 1, "outer_planes_before_relaxing": "O, WO₄ at 2.0 Å, W at 2.3 Å (the cut goes through a plane of O₂, and leaves it partly filled, with O)", "on_the_relaxed_bare_face": "each element's outermost atom lies at a depth of 0.0 Å for O and 1.7 Å for W", "note": "The lattice lengths are the unstrained crystal's, and the bare levels the strained film's.", "hse06_gap_eV": 1.66, "r2scan_rvv10_gap_without_spin_orbit_coupling_eV": 0.94, "spin_orbit_coupling_included": true, "bare_ionisation_energy_eV": 8.47, "bare_electron_affinity_eV": 6.81}, "fit": "2 cells of WO₃(001) on 3 of NaN₃(01-12), with [100] along [01-1-1], in 58.4 Å² and 180 atoms; the film is strained by +3.4% and +0.5% in the plane and −2.3% along its normal", "values": {"valence_offset_eV": -0.9, "conduction_offset_eV": -4.47, "work_of_separation_J_per_m2": 0.52, "shortest_distance_across_A": 2.23, "interface_dipole_eV": 1.65, "alignment": "staggered (type II), with the lower conduction edge in WO₃ and the higher valence edge in NaN₃"}, "standard_errors": {}, "definitions": {"valence_offset_eV": "The film's valence edge less the substrate's.", "conduction_offset_eV": "The film's conduction edge less the substrate's.", "work_of_separation_J_per_m2": "The energy to part the interface into two relaxed slabs, with the film still strained.", "shortest_distance_across_A": "The shortest distance between an atom of the substrate and one of the film.", "interface_dipole_eV": "How far joining raises the film's levels against the substrate's, from where a common vacuum level puts them."}, "search": ["the learned potential PET-MAD, with D3's dispersion, relaxed 32 placings, and has a work of separation of 0.54 J/m² for this one", "NaN₃ ends, before relaxing and in one cell of its face, in N, NaN at 0.4 Å, N at 0.9 Å, N at 2.9 Å", "WO₃ ends, before relaxing and in one cell of its face, in O, WO₄ at 2.0 Å, W at 2.3 Å (the cut goes through a plane of O₂, and leaves it partly filled, with O)"], "other_endings": [], "bonding": "shortest distance across 2.23 Å (O–Na, the film's atom first); contacts within 1.17 times their covalent radii and 0.7 Å of both atoms' shortest: O–Na 5.1 per nm² at 2.23–2.40 Å, W–N 3.4 per nm² at 2.32–2.34 Å", "structure": {"cell_A": [[0.0, 5.482, 0.0], [-10.654, 0.0, 0.0], [0.0, 0.0, 56.0]], "symbols": "N Na N N N Na N N N Na N N N Na N N N Na N N N Na N N N Na N N N Na N N N Na N N N Na N N N Na N N N Na N N N Na N N N Na N N N Na N N N Na N N N Na N N N Na N N N Na N N N Na N N N Na N N O W O O O O W O O W O O O O W O O W O O O O W O O W O O O O W O O W O O O O W O O W O O O O W O O W O O O O W O O W O O O O W O O W O O O O W O O W O O O O W O O W O O O O W O O W O O O O W O", "substrate_atoms": 84, "positions_from_the_learned_potential_A": [[-5.34, 2.36, 6.92], [-7.11, 3.95, 7.25], [-5.34, 1.23, 7.21], [-5.33, 0.09, 7.51], [-7.11, 3.57, 9.69], [-5.33, 5.21, 10.03], [-7.11, 2.47, 10.08], [-7.1, 1.36, 10.47], [-5.33, 4.72, 12.47], [-7.1, 0.88, 12.91], [-5.33, 3.62, 12.91], [-5.33, 2.53, 13.35], [-7.1, 0.38, 15.32], [-5.33, 2.03, 15.76], [-7.1, 4.77, 15.76], [-7.1, 3.68, 16.2], [-5.33, 1.53, 18.18], [-7.1, 3.18, 18.62], [-5.33, 0.44, 18.62], [-5.33, 4.83, 19.06], [-7.07, 2.59, 20.98], [-5.36, 4.18, 21.84], [-7.03, 1.53, 21.47], [-6.99, 0.46, 21.96], [-5.89, 3.3, 24.12], [-7.3, 5.27, 24.46], [-5.91, 2.46, 24.92], [-5.92, 1.56, 25.69], [-1.79, 2.36, 6.92], [-3.56, 3.95, 7.25], [-1.79, 1.23, 7.21], [-1.78, 0.09, 7.51], [-3.56, 3.57, 9.69], [-1.78, 5.21, 10.03], [-3.56, 2.47, 10.08], [-3.55, 1.36, 10.47], [-1.78, 4.72, 12.47], [-3.55, 0.88, 12.91], [-1.78, 3.62, 12.91], [-1.78, 2.53, 13.35], [-3.55, 0.38, 15.32], [-1.78, 2.03, 15.76], [-3.55, 4.77, 15.76], [-3.55, 3.68, 16.2], [-1.78, 1.53, 18.18], [-3.55, 3.18, 18.62], [-1.78, 0.44, 18.62], [-1.78, 4.83, 19.06], [-3.55, 2.57, 21.23], [-1.76, 4.29, 21.62], [-3.55, 1.53, 21.76], [-3.55, 0.48, 22.3], [-1.41, 3.69, 24.28], [-3.2, 0.43, 24.75], [-1.33, 2.72, 24.91], [-1.26, 1.7, 25.53], [-8.89, 2.36, 6.92], [-0.01, 3.95, 7.25], [-8.89, 1.23, 7.21], [-8.88, 0.09, 7.51], [-0.01, 3.57, 9.69], [-8.88, 5.21, 10.03], [-0.0, 2.47, 10.08], [-10.65, 1.36, 10.47], [-8.88, 4.72, 12.47], [-10.65, 0.88, 12.91], [-8.88, 3.62, 12.91], [-8.88, 2.53, 13.35], [-10.65, 0.38, 15.32], [-8.88, 2.03, 15.76], [-10.65, 4.77, 15.76], [-10.65, 3.68, 16.2], [-8.88, 1.53, 18.18], [-10.65, 3.18, 18.62], [-8.88, 0.44, 18.62], [-8.88, 4.83, 19.06], [-0.08, 2.66, 20.95], [-8.87, 4.39, 21.3], [-0.09, 1.6, 21.46], [-0.1, 0.55, 21.97], [-9.0, 3.66, 23.36], [-10.39, 5.4, 24.45], [-8.89, 2.61, 23.87], [-8.79, 1.59, 24.41], [-0.88, 1.58, 49.08], [-1.07, 1.59, 47.4], [-2.29, 2.99, 47.24], [-2.29, 0.18, 47.24], [-10.22, 0.18, 47.15], [-10.23, 2.99, 47.15], [-3.7, 4.33, 46.83], [-0.97, 1.58, 45.16], [-3.59, 4.33, 45.1], [-1.14, 1.54, 43.39], [-2.31, 2.96, 43.21], [-2.33, 0.22, 43.24], [-10.3, 0.22, 43.2], [-10.31, 2.96, 43.18], [-3.8, 4.28, 43.04], [-0.98, 1.59, 41.34], [-3.63, 4.34, 41.26], [-1.14, 1.54, 39.56], [-2.31, 2.96, 39.38], [-2.33, 0.22, 39.41], [-10.3, 0.22, 39.37], [-10.31, 2.96, 39.35], [-3.8, 4.28, 39.21], [-0.98, 1.59, 37.51], [-3.63, 4.34, 37.43], [-1.14, 1.54, 35.73], [-2.31, 2.96, 35.55], [-2.33, 0.22, 35.58], [-10.3, 0.22, 35.54], [-10.31, 2.96, 35.53], [-3.8, 4.28, 35.38], [-0.98, 1.59, 33.68], [-3.63, 4.34, 33.6], [-1.14, 1.54, 31.9], [-2.31, 2.96, 31.72], [-2.33, 0.22, 31.75], [-10.3, 0.22, 31.72], [-10.31, 2.96, 31.7], [-3.81, 4.29, 31.54], [-0.96, 1.53, 29.71], [-3.58, 4.36, 29.77], [-1.13, 1.58, 27.98], [-2.26, 2.99, 27.85], [-2.33, 0.26, 27.69], [-10.35, 0.19, 27.65], [-10.31, 2.91, 27.66], [-3.82, 4.28, 27.66], [-3.74, 4.2, 25.93], [-6.21, 1.58, 49.08], [-6.4, 1.59, 47.4], [-7.62, 2.99, 47.24], [-7.62, 0.18, 47.24], [-4.9, 0.18, 47.15], [-4.9, 2.99, 47.15], [-9.03, 4.33, 46.83], [-6.29, 1.58, 45.16], [-8.91, 4.33, 45.1], [-6.47, 1.54, 43.39], [-7.64, 2.96, 43.21], [-7.65, 0.22, 43.24], [-4.98, 0.22, 43.2], [-4.98, 2.96, 43.18], [-9.13, 4.28, 43.04], [-6.31, 1.59, 41.34], [-8.96, 4.34, 41.26], [-6.47, 1.54, 39.56], [-7.64, 2.96, 39.38], [-7.65, 0.22, 39.41], [-4.98, 0.22, 39.37], [-4.98, 2.96, 39.35], [-9.13, 4.28, 39.21], [-6.31, 1.59, 37.51], [-8.96, 4.34, 37.43], [-6.47, 1.54, 35.73], [-7.64, 2.96, 35.55], [-7.65, 0.22, 35.58], [-4.98, 0.22, 35.54], [-4.98, 2.96, 35.53], [-9.13, 4.28, 35.38], [-6.31, 1.59, 33.68], [-8.96, 4.34, 33.6], [-6.47, 1.54, 31.9], [-7.64, 2.96, 31.72], [-7.65, 0.22, 31.75], [-4.98, 0.22, 31.72], [-4.98, 2.96, 31.7], [-9.14, 4.29, 31.48], [-6.38, 1.55, 29.78], [-8.99, 4.32, 29.71], [-6.45, 1.57, 28.03], [-7.6, 2.93, 27.75], [-7.65, 0.23, 27.77], [-5.0, 0.18, 27.85], [-4.96, 2.9, 27.93], [-9.13, 4.31, 27.56], [-8.86, 4.38, 25.86]], "relaxed_positions_A": [[-5.34, 2.36, 6.92], [-7.11, 3.95, 7.25], [-5.34, 1.23, 7.21], [-5.33, 0.09, 7.51], [-7.11, 3.57, 9.69], [-5.33, 5.21, 10.03], [-7.11, 2.47, 10.08], [-7.1, 1.36, 10.47], [-5.33, 4.72, 12.47], [-7.1, 0.88, 12.91], [-5.33, 3.62, 12.91], [-5.33, 2.53, 13.35], [-7.1, 0.38, 15.32], [-5.33, 2.03, 15.76], [-7.1, 4.77, 15.76], [-7.1, 3.68, 16.2], [-5.33, 1.53, 18.18], [-7.1, 3.18, 18.62], [-5.33, 0.44, 18.62], [-5.33, 4.83, 19.06], [-7.07, 2.64, 20.98], [-5.35, 4.27, 21.65], [-7.03, 1.58, 21.47], [-6.99, 0.51, 21.96], [-5.93, 3.33, 24.17], [-7.35, 5.33, 24.36], [-5.98, 2.48, 24.95], [-6.0, 1.55, 25.7], [-1.79, 2.36, 6.92], [-3.56, 3.95, 7.25], [-1.79, 1.23, 7.21], [-1.78, 0.09, 7.51], [-3.56, 3.57, 9.69], [-1.78, 5.21, 10.03], [-3.56, 2.47, 10.08], [-3.55, 1.36, 10.47], [-1.78, 4.72, 12.47], [-3.55, 0.88, 12.91], [-1.78, 3.62, 12.91], [-1.78, 2.53, 13.35], [-3.55, 0.38, 15.32], [-1.78, 2.03, 15.76], [-3.55, 4.77, 15.76], [-3.55, 3.68, 16.2], [-1.78, 1.53, 18.18], [-3.55, 3.18, 18.62], [-1.78, 0.44, 18.62], [-1.78, 4.83, 19.06], [-3.57, 2.58, 21.26], [-1.78, 4.27, 21.69], [-3.58, 1.57, 21.86], [-3.59, 0.56, 22.47], [-1.25, 3.36, 24.13], [-3.6, 0.81, 24.99], [-1.24, 2.5, 24.9], [-1.27, 1.57, 25.65], [-8.89, 2.36, 6.92], [-0.01, 3.95, 7.25], [-8.89, 1.23, 7.21], [-8.88, 0.09, 7.51], [-0.01, 3.57, 9.69], [-8.88, 5.21, 10.03], [-0.0, 2.47, 10.08], [-10.65, 1.36, 10.47], [-8.88, 4.72, 12.47], [-10.65, 0.88, 12.91], [-8.88, 3.62, 12.91], [-8.88, 2.53, 13.35], [-10.65, 0.38, 15.32], [-8.88, 2.03, 15.76], [-10.65, 4.77, 15.76], [-10.65, 3.68, 16.2], [-8.88, 1.53, 18.18], [-10.65, 3.18, 18.62], [-8.88, 0.44, 18.62], [-8.88, 4.83, 19.06], [-0.08, 2.64, 20.96], [-8.91, 4.42, 21.31], [-0.12, 1.59, 21.47], [-0.17, 0.54, 22.0], [-8.96, 3.71, 23.39], [-10.45, 5.34, 24.45], [-8.93, 2.65, 23.88], [-8.9, 1.61, 24.42], [-0.82, 1.58, 48.99], [-1.01, 1.58, 47.31], [-2.23, 2.99, 47.16], [-2.23, 0.18, 47.15], [-10.16, 0.18, 47.06], [-10.16, 2.99, 47.06], [-3.64, 4.32, 46.74], [-0.9, 1.58, 45.07], [-3.52, 4.32, 45.01], [-1.08, 1.53, 43.3], [-2.25, 2.96, 43.12], [-2.26, 0.22, 43.15], [-10.24, 0.21, 43.11], [-10.25, 2.95, 43.09], [-3.74, 4.28, 42.95], [-0.92, 1.58, 41.25], [-3.57, 4.34, 41.17], [-1.08, 1.53, 39.47], [-2.25, 2.96, 39.29], [-2.26, 0.22, 39.32], [-10.24, 0.21, 39.29], [-10.25, 2.95, 39.27], [-3.74, 4.28, 39.12], [-0.92, 1.58, 37.42], [-3.57, 4.34, 37.34], [-1.08, 1.53, 35.64], [-2.25, 2.96, 35.46], [-2.26, 0.22, 35.49], [-10.24, 0.21, 35.46], [-10.25, 2.95, 35.44], [-3.74, 4.28, 35.29], [-0.92, 1.58, 33.59], [-3.57, 4.34, 33.51], [-1.08, 1.53, 31.81], [-2.25, 2.96, 31.63], [-2.26, 0.22, 31.66], [-10.24, 0.21, 31.63], [-10.25, 2.95, 31.61], [-3.75, 4.29, 31.46], [-0.87, 1.56, 29.73], [-3.56, 4.34, 29.7], [-1.09, 1.58, 27.98], [-2.17, 3.02, 27.87], [-2.33, 0.29, 27.8], [-10.35, 0.14, 27.68], [-10.21, 2.85, 27.64], [-3.75, 4.28, 27.6], [-3.53, 4.24, 25.87], [-6.14, 1.58, 48.99], [-6.33, 1.58, 47.31], [-7.56, 2.99, 47.16], [-7.56, 0.18, 47.15], [-4.83, 0.18, 47.06], [-4.84, 2.99, 47.06], [-8.97, 4.32, 46.74], [-6.23, 1.58, 45.07], [-8.85, 4.32, 45.01], [-6.4, 1.53, 43.3], [-7.57, 2.96, 43.12], [-7.59, 0.22, 43.15], [-4.91, 0.21, 43.11], [-4.92, 2.95, 43.09], [-9.06, 4.28, 42.95], [-6.25, 1.58, 41.25], [-8.9, 4.34, 41.17], [-6.4, 1.53, 39.47], [-7.57, 2.96, 39.29], [-7.59, 0.22, 39.32], [-4.91, 0.21, 39.29], [-4.92, 2.95, 39.27], [-9.06, 4.28, 39.12], [-6.25, 1.58, 37.42], [-8.9, 4.34, 37.34], [-6.4, 1.53, 35.64], [-7.57, 2.96, 35.46], [-7.59, 0.22, 35.49], [-4.91, 0.21, 35.46], [-4.92, 2.95, 35.44], [-9.06, 4.28, 35.29], [-6.25, 1.58, 33.59], [-8.9, 4.34, 33.51], [-6.4, 1.53, 31.81], [-7.57, 2.96, 31.63], [-7.59, 0.22, 31.66], [-4.91, 0.21, 31.63], [-4.92, 2.95, 31.61], [-9.07, 4.29, 31.45], [-6.23, 1.57, 29.74], [-8.9, 4.32, 29.67], [-6.4, 1.57, 27.98], [-7.51, 2.98, 27.77], [-7.62, 0.27, 27.81], [-4.98, 0.13, 27.74], [-4.85, 2.85, 27.8], [-9.09, 4.3, 27.58], [-8.77, 4.41, 25.89]], "largest_force_eV_per_A": 0.02}, "notes_on_the_results": {"warnings": ["The slab of WO₃ carries a field, by which its levels are put 0.23 eV lower at the interface than in its middle. The values are less sure for that.", "WO₃'s bare levels, and so the dipole, are those of its partly filled plane, and may be far from a real surface's. So may the line-up, where the crystals hardly bond."]}, "run_times": ["structure search with the learned potential PET-MAD and D3 (180 atoms): 790 s on 16 vCPUs (AMD EPYC).", "r²SCAN+rVV10 potentials and edges of a bulk crystal in our DFT code, 2 runs (4 to 8 atoms): 3 to 8 s each on 16 vCPUs (AMD EPYC, Intel Xeon).", "HSE06 band edges of a bulk crystal in our DFT code, 2 runs (4 to 8 atoms): 5 to 7 s each on 16 vCPUs (AMD EPYC).", "r²SCAN+rVV10 relaxation of a slab in our DFT code, 4 runs (84 to 180 atoms): 82 to 1,193 s each on 16 vCPUs (AMD EPYC, Intel Xeon).", "r²SCAN+rVV10 single point of a slab in our DFT code, 3 runs (84 to 180 atoms): 38 to 178 s each on 16 vCPUs (Intel Xeon)."]}